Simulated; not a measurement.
{"formula": "TlLa7Cl12", "space_group": "R-3", "property": "Bader charges", "method": {"name": "r²SCAN+rVV10, with Bader's analysis of the density", "program": "our DFT code", "known_error": "In our tests on over 100 crystals, our DFT code's and VASP's mean charges of an element differed by 0.01 e in the median, and by about 0.3 e at most, in perchlorates, where our DFT code's match a calculation with all the electrons."}, "notes": ["Sites are numbered by element in the order of the structure's list, and are given only where an element's atoms differ by 0.05 e or more.", "A Bader charge is not an oxidation state: in a salt it's usually smaller, and in an alloy it also counts how the atoms share the space.", "Our own script averages the atoms' charges, and gives any maximum of the density on a bond between two like atoms of a non-metal or metalloid to those atoms.", "The values leave out spin–orbit coupling.", "The remaining notes are on the crystal's structure and ground state.", "r²SCAN+rVV10 can choose the wrong magnetic order, or give one to a crystal that really has none."], "caution": "The crystal's structure or ground state is in some doubt; see the notes after the results.", "values": {"mean_charges_e": {"Tl": -1.92, "La": 1.62, "Cl": -0.78}, "charges_of_unlike_sites_e": {"La1": 0.88, "La2": 1.74}, "mean_basin_volumes_Å3": {"La": 23.9, "Tl": 38.9, "Cl": 33.2}}, "structure": {"cell": {"a": 15.507, "c": 8.914}, "sites": [["La", "3a", 0, 0, 0], ["La", "18f", 0.0347, 0.1727, 0.2907], ["Tl", "3b", 0, 0, 0.5], ["Cl", "18f", 0.0417, 0.5779, 0.1639], ["Cl", "18f", 0.0392, 0.1907, 0.859]], "relaxed_in": "r²SCAN+rVV10", "starting_structure": "a guess, made by putting other elements into a known structure and scaling its cell"}, "ground_state": {"method": "r²SCAN+rVV10", "program": "our DFT code", "energy_above_hull_meV_per_atom": 90, "magnetic_order": "ferromagnetic", "kind_of_order_is_decided_in_this_method": false}, "notes_on_the_results": {"notes": ["The basins leave out 2% of the cell, where the density is under 0.001 electrons per bohr³.", "The remaining notes are on the crystal's structure and ground state.", "The crystal's relaxation moved far from the starting structure.", "The magnetic order is undecided, since the lowest states are too close to rank with confidence.", "The La ions lie on a symmetry axis and, by a rough count from the net moment, may have their d level partly filled, and no run started from a Jahn–Teller distortion that alternates from ion to ion. So r²SCAN+rVV10 could have missed a gap that needs such a distortion, or an order of the orbitals or charges.", "In r²SCAN+rVV10, a gap as narrow as this crystal's is often half the real one, or less."]}, "run_times": {"this_property": ["Our DFT code, r²SCAN+rVV10 single point with Bader charges (20 atoms, 6×6×6 k-mesh, spin-polarised): 78 s on 16 vCPUs (AMD EPYC)."]}}